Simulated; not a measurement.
{"title": "S dissolved in AuAl₂, between its sites and at its vacancies", "series": ["Light impurities in AuAl₂, at Al vacancies", "Light impurities in AuAl₂, at Au vacancies", "Light impurities in AuAl₂, between the sites", "S in intermetallic compounds, at vacancies", "S in intermetallic compounds, between the sites"], "method": "Plane-wave PAW DFT in VASP 6.6.1, in a neutral periodic cell of the ideal crystal, of fixed size, with no spin–orbit coupling. The supercells have no spin, though PBEsol tested the guest's main structures for a moment. The learned potentials PET-MAD-S 1.6 and PET-OMat-S 1.0 proposed structures and shaped the optimiser's steps, and give none of the values. r²SCAN relaxed them with quicker settings: a coarse 2×2×2 k-mesh, a smearing of 0.2 eV, a cutoff of 400 eV, and softer PAW datasets, some with fewer semicore shells. Those also gave the guest's force constants, by central differences with the host held still. Its final energies are single points at 500 eV, with the recommended or harder datasets, on a 5×5×5 mesh in the coarse mesh's density (Harris's energy), extrapolated from a smearing of 0.1 eV to none. For those each structure was given any symmetry that it had within 0.1 Å, and stretched to those datasets' lattice, which was relaxed at 800 eV. r²SCAN+rVV10, PBEsol and RPBE gave single points at those structures on the coarse mesh, stretched to each one's own lattice (for r²SCAN+rVV10 only to first order, by the pressure), and take r²SCAN's correction for the mesh and its force constants. Each relaxed its own gases and elements.", "search": "Each potential relaxed the guest from starts all over the crystal and within 2.8 Å of each vacancy, and shook the lowest forms. Forms with a neighbour of another element in the vacancy, and the guest at that neighbour's site, were also sought. r²SCAN screened the unlike low ones by single points, and relaxed the likeliest. A lower form can be missed, and the guest meets no other defect or guest. Twenty random cases were searched again, harder and from another seed but with the same potentials. They gave no lower interstitial, and one trap that was 0.04 eV lower. ", "definitions": "A solution energy is that of putting one guest atom in the crystal, in the lowest form found, and is positive where that costs energy. It's static unless it has the zero-point energies, of the guest and the gas alone. At a vacancy the guest may take the empty site or lie beside it, and the removed atom joins its own pure element (face-centred cubic Al; face-centred cubic Au), so those energies are lower in a crystal that is poor in that element, and the sites are not for one equilibrium. A binding energy is that gained when an interstitial guest meets a vacancy that is already there. A solubility is the guests per host atom in equilibrium with 1 bar of each named gas, for an ideal gas and guests that don't meet. Above about −2 it only says how far the guest's activity must fall for the solution to be dilute, and any compound that the guest forms with the host would cap it. Values at a temperature count the guest's own harmonic vibrations and its equivalent places, but not the host's vibrations, expansion, melting or changes of phase, which can be worth a decade or two. A relaxation volume is the defect's swelling of the crystal at a fixed shape: the rise in the cell's pressure times its volume, over the bulk modulus for an even scaling of the perfect crystal. A free crystal's can differ much where the crystal is anisotropic or its atoms shift under pressure, and a small one even in sign. The strain energy is roughly what the even swelling would release, and hasn't been taken off.", "known_errors": "We found no sound measurement for this sort of guest and host, so these values are unchecked. In tests, a still finer mesh moved solution and binding energies by up to 0.07 eV (6%) in eight cases, harder datasets at 600 eV by up to 0.04 eV (1%) in six, and a self-consistent density moved five solution energies by up to 0.03 eV (1%). Seventeen metals' vacancies were within 3% of a second program's. The fine mesh's own correction can be 0.6 eV (20 to 60%), so the other methods, which borrow it, aren't wholly independent. The cell's size wasn't tested. Relaxation volumes come from the coarse mesh, and were up to 12% off for five interstitials, and probably about 20% for copper's vacancy, though one doubtful test gave 50%.", "doubts": ["Some of these results are doubtful; see the notes after them."], "host": {"name": "AuAl₂", "structure": "fluorite", "space_group": "Fm-3m (225)", "r²SCAN lattice constants, Å": [6.005, 6.005, 6.005], "r²SCAN bulk modulus, under a uniform stretch with no relaxation, GPa": 119, "supercell": "96 sites, about 12 Å or more from their images", "formation energy, eV per atom": {"r²SCAN": -0.49, "r²SCAN+rVV10": -0.47, "PBEsol": -0.46, "RPBE": -0.42}, "r²SCAN mean Bader charges, e": {"Au": -3.61, "Al": 1.81}}, "forms": {"as an interstitial": {"solution energy, eV": {"from S₂ gas": {"static": {"r²SCAN": 1.07, "r²SCAN+rVV10": 0.89, "PBEsol": 0.86, "RPBE": 1.39}, "with zero-point energies": {"r²SCAN": 1.08, "r²SCAN+rVV10": 0.9, "PBEsol": 0.88, "RPBE": 1.4}}, "from H₂S, leaving H₂": {"static": {"r²SCAN": 1.89, "r²SCAN+rVV10": 1.7, "PBEsol": 1.83, "RPBE": 2.16}, "with zero-point energies": {"r²SCAN": 1.79, "r²SCAN+rVV10": 1.61, "PBEsol": 1.73, "RPBE": 2.06}}}, "agreement": "r²SCAN, r²SCAN+rVV10, PBEsol and RPBE put the static solution energy from S₂ gas from 0.86 to 1.39 eV, a spread of 50% of r²SCAN's value.", "log₁₀ of the solubility in this form": {"under S₂": {"100 °C": {"r²SCAN": -18.9, "r²SCAN+rVV10": -16.5, "PBEsol": -16.2, "RPBE": -23.2}, "400 °C": {"r²SCAN": -12.3, "r²SCAN+rVV10": -11.0, "PBEsol": -10.8, "RPBE": -14.7}, "800 °C": {"r²SCAN": -9.2, "r²SCAN+rVV10": -8.4, "PBEsol": -8.2, "RPBE": -10.7}}, "under H₂S and H₂": {"100 °C": {"r²SCAN": -26.8, "r²SCAN+rVV10": -24.4, "PBEsol": -26.1, "RPBE": -30.6}, "400 °C": {"r²SCAN": -15.7, "r²SCAN+rVV10": -14.3, "PBEsol": -15.3, "RPBE": -17.8}, "800 °C": {"r²SCAN": -10.4, "r²SCAN+rVV10": -9.5, "PBEsol": -10.1, "RPBE": -11.7}}}, "r²SCAN's lowest form": {"form": "The guest is on a site of Au, 0.66 Å from its centre. An atom of Au (3.2 Å from the guest) lies off the sites, or shares one.", "guest's nearest atoms' distances, Å": {"Al": [2.43, 2.43, 2.43, 2.43]}, "guest's Bader charge, e": -1.77, "guest's Bader volume, Å³": 28.1, "quanta of the guest's vibrations, meV": [25, 25, 27], "relaxation volume, Å³": 16.9, "strain energy of the fixed cell, eV": 0.06, "atoms around the guest (x y z from it, Å)": "Al -0.98 1.57 1.57; Al -0.98 -1.57 1.57; Al -0.98 1.57 -1.57; Al -0.98 -1.57 -1.57; Au 3.24 0.00 0.00; Al 2.36 1.70 1.70; Al 2.36 -1.70 1.70; Al 2.36 1.70 -1.70; Al 2.36 -1.70 -1.70"}}, "at the Al vacancy": {"lone vacancy's formation energy, eV": {"r²SCAN": 1.92, "r²SCAN+rVV10": 2.01, "PBEsol": 1.94, "RPBE": 1.5}, "solution energy, with the making of the vacancy, eV": {"from S₂ gas": {"static": {"r²SCAN": 1.01, "r²SCAN+rVV10": 0.84, "PBEsol": 0.72, "RPBE": 1.25}, "with zero-point energies": {"r²SCAN": 1.02, "r²SCAN+rVV10": 0.85, "PBEsol": 0.73, "RPBE": 1.26}}, "from H₂S, leaving H₂": {"static": {"r²SCAN": 1.83, "r²SCAN+rVV10": 1.66, "PBEsol": 1.69, "RPBE": 2.02}, "with zero-point energies": {"r²SCAN": 1.73, "r²SCAN+rVV10": 1.55, "PBEsol": 1.59, "RPBE": 1.92}}}, "binding energy, eV": {"static": {"r²SCAN": 1.97, "r²SCAN+rVV10": 2.06, "PBEsol": 2.08, "RPBE": 1.64}, "with zero-point energies": {"r²SCAN": 1.98, "r²SCAN+rVV10": 2.07, "PBEsol": 2.09, "RPBE": 1.65}}, "agreement": "r²SCAN, r²SCAN+rVV10, PBEsol and RPBE put the static binding energy from 1.64 to 2.08 eV, a spread of 22% of r²SCAN's value.", "log₁₀ of the vacancies per host atom that would trap half of the guests": {"100 °C": {"r²SCAN": -26.7, "r²SCAN+rVV10": -27.8, "PBEsol": -28.1, "RPBE": -22.1}, "400 °C": {"r²SCAN": -14.8, "r²SCAN+rVV10": -15.4, "PBEsol": -15.6, "RPBE": -12.3}, "800 °C": {"r²SCAN": -9.3, "r²SCAN+rVV10": -9.7, "PBEsol": -9.8, "RPBE": -7.7}}, "in r²SCAN": {"form": "The guest is on a site of Al, 0.0 Å from its centre.", "guest's nearest atoms' distances, Å": {"Au": [2.66, 2.66, 2.66, 2.66], "Al": [3.09, 3.09, 3.09, 3.09, 3.09, 3.09]}, "guest's Bader charge, e": -0.61, "guest's Bader volume, Å³": 21.1, "quanta of the guest's vibrations, meV": [21, 21, 21], "relaxation volume, Å³": 0.7, "strain energy of the fixed cell, eV": 0.0, "atoms around the guest (x y z from it, Å)": "Au 1.53 1.53 1.53; Au -1.53 -1.53 1.53; Au 1.53 -1.53 -1.53; Au -1.53 1.53 -1.53; Al 0.00 -3.09 0.00; Al 0.00 3.09 0.00; Al -3.09 0.00 0.00; Al 3.09 0.00 0.00; Al 0.00 0.00 -3.09; Al 0.00 0.00 3.09"}}, "at the Au vacancy": {"lone vacancy's formation energy, eV": {"r²SCAN": 3.09, "r²SCAN+rVV10": 3.07, "PBEsol": 2.85, "RPBE": 2.63}, "solution energy, with the making of the vacancy, eV": {"from S₂ gas": {"static": {"r²SCAN": 0.75, "r²SCAN+rVV10": 0.55, "PBEsol": 0.63, "RPBE": 1.24}, "with zero-point energies": {"r²SCAN": 0.75, "r²SCAN+rVV10": 0.54, "PBEsol": 0.62, "RPBE": 1.24}}, "from H₂S, leaving H₂": {"static": {"r²SCAN": 1.57, "r²SCAN+rVV10": 1.36, "PBEsol": 1.59, "RPBE": 2.02}, "with zero-point energies": {"r²SCAN": 1.45, "r²SCAN+rVV10": 1.24, "PBEsol": 1.48, "RPBE": 1.9}}}, "binding energy, eV": {"static": {"r²SCAN": 3.4, "r²SCAN+rVV10": 3.41, "PBEsol": 3.08, "RPBE": 2.77}, "with zero-point energies": {"r²SCAN": 3.42, "r²SCAN+rVV10": 3.43, "PBEsol": 3.1, "RPBE": 2.79}}, "agreement": "r²SCAN, r²SCAN+rVV10, PBEsol and RPBE put the static binding energy from 2.77 to 3.41 eV, a spread of 19% of r²SCAN's value.", "log₁₀ of the vacancies per host atom that would trap half of the guests": {"100 °C": {"r²SCAN": -46.7, "r²SCAN+rVV10": -46.7, "PBEsol": -42.4, "RPBE": -38.2}, "400 °C": {"r²SCAN": -26.2, "r²SCAN+rVV10": -26.2, "PBEsol": -23.8, "RPBE": -21.5}, "800 °C": {"r²SCAN": -16.7, "r²SCAN+rVV10": -16.7, "PBEsol": -15.2, "RPBE": -13.7}}, "in r²SCAN": {"form": "The guest is on a site of Au, 0.0 Å from its centre.", "guest's nearest atoms' distances, Å": {"Al": [2.75, 2.75, 2.75, 2.75, 2.75, 2.75, 2.75, 2.75]}, "guest's Bader charge, e": -1.83, "guest's Bader volume, Å³": 29.0, "quanta of the guest's vibrations, meV": [12, 12, 12], "relaxation volume, Å³": -1.0, "strain energy of the fixed cell, eV": 0.0, "atoms around the guest (x y z from it, Å)": "Al -1.59 -1.59 -1.59; Al -1.59 1.59 -1.59; Al 1.59 -1.59 -1.59; Al 1.59 1.59 -1.59; Al -1.59 -1.59 1.59; Al -1.59 1.59 1.59; Al 1.59 -1.59 1.59; Al 1.59 1.59 1.59"}}}, "notes_on_the_results": {"doubts": ["In the lowest interstitial at least one of the host's atoms has left its own site, which may take a high barrier. The values assume that such an atom stays near, though it may go off altogether and leave the guest with a vacancy. By the quicker settings, the guest in the undisturbed crystal lies about 0.4 eV higher, and would have a higher solution energy, a stronger binding to vacancies and perhaps a lower barrier, by up to that much."]}, "run_times": ["a perfect crystal, relaxed in r²SCAN in VASP, 4 runs (1 to 3 atoms): 50 to 234 s each on 32 vCPUs (AMD EPYC, Intel Xeon).", "a perfect crystal, relaxed in PBEsol in VASP, 3 runs (1 to 3 atoms): 27 to 57 s each on 32 vCPUs (AMD EPYC).", "a perfect crystal, relaxed in RPBE in VASP, 3 runs (1 to 3 atoms): 27 to 71 s each on 32 vCPUs (AMD EPYC).", "a perfect crystal, relaxed in r²SCAN+rVV10 in VASP, 3 runs (1 to 3 atoms): 52 to 129 s each on 32 vCPUs (AMD EPYC).", "a reference gas, relaxed in r²SCAN in VASP, with its vibrations, 3 runs (2 to 3 atoms): 197 to 384 s each on 16 vCPUs (AMD EPYC).", "a reference gas, relaxed in PBEsol in VASP, with its vibrations, 3 runs (2 to 3 atoms): 159 to 232 s each on 16 vCPUs (AMD EPYC).", "a reference gas, relaxed in RPBE in VASP, with its vibrations, 3 runs (2 to 3 atoms): 90 to 222 s each on 16 vCPUs (AMD EPYC, Intel Xeon).", "a reference gas, relaxed in r²SCAN+rVV10 in VASP, with its vibrations, 3 runs (2 to 3 atoms): 550 to 1,131 s each on 16 vCPUs (AMD EPYC, Intel Xeon).", "single points in r²SCAN and r²SCAN+rVV10 in VASP, with Bader charges by critic2, and r²SCAN's levels on the fine mesh, 11 runs (95 to 97 atoms): 1,132 to 3,620 s each on 32 vCPUs (AMD EPYC, Intel Xeon).", "a PBEsol single point in VASP, on the coarse mesh, 11 runs (95 to 97 atoms): 254 to 545 s each on 16 vCPUs (AMD EPYC, Intel Xeon).", "a RPBE single point in VASP, on the coarse mesh, 11 runs (95 to 97 atoms): 264 to 664 s each on 16 vCPUs (AMD EPYC, Intel Xeon).", "a search for forms and paths with the learned potential PET-MAD-S 1.6, which only proposes structures (97 atoms): 822 s on 8 vCPUs (AMD EPYC).", "a search for forms and paths with the learned potential PET-OMat-S 1.0, which only proposes structures (97 atoms): 1,241 s on 8 vCPUs (AMD EPYC).", "the choice of the next runs, with any further paths from the learned potential PET-MAD-S 1.6, 11 runs: 2 to 296 s each on 4 vCPUs (AMD EPYC, Intel Xeon).", "a r²SCAN single point in VASP, to screen a proposed structure, 36 runs (95 to 97 atoms): 224 to 505 s each on 16 vCPUs (AMD EPYC, Intel Xeon).", "a r²SCAN relaxation in VASP, with the guest's force constants, 5 runs (96 to 97 atoms): 1,028 to 2,251 s each on 32 vCPUs (AMD EPYC, Intel Xeon).", "a r²SCAN search for a saddle in VASP, with the guest's force constants and a descent to its ends, 7 runs (97 atoms): 1,539 to 3,059 s each on 32 vCPUs (AMD EPYC, Intel Xeon).", "PBEsol single points in VASP, with and without spin, 4 runs (96 to 97 atoms): 752 to 1,163 s each on 16 vCPUs (AMD EPYC).", "a search for single sites' forms with the learned potential PET-MAD-S 1.6, which only proposes structures, 2 runs (95 atoms): 153 to 344 s each on 4 vCPUs (AMD EPYC, Intel Xeon).", "a search for single sites' forms with the learned potential PET-OMat-S 1.0, which only proposes structures, 2 runs (95 atoms): 200 to 285 s each on 4 vCPUs (AMD EPYC).", "a r²SCAN relaxation in VASP, 2 runs (95 atoms): 561 to 625 s each on 32 vCPUs (AMD EPYC).", "a search for the guest's forms at a vacancy with the learned potential PET-MAD-S 1.6, which only proposes structures, 4 runs (96 atoms): 111 to 184 s each on 8 vCPUs (AMD EPYC, Intel Xeon).", "a search for the guest's forms at a vacancy with the learned potential PET-OMat-S 1.0, which only proposes structures, 2 runs (96 atoms): 118 to 182 s each on 8 vCPUs (AMD EPYC, Intel Xeon)."]}